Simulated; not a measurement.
{"series": "Pairs of F on a site of O with a defect on a site of Al in θ-Al2O3, at the charge +1", "what_changes": "the partner", "about": "These values are gathered from the members' own records, and the series may have further members that aren't given here. A pair of members is compared in the methods that have both. The methods disagree on it if two put it in opposite orders, each by more than any stated margin, and it's otherwise too close to tell if one is within that margin. Signs are counted likewise. A percentage is null where the mean size is within the margin. Agreement between methods doesn't show that they're right.", "quantities": [{"quantity": "the relaxation volume with the Fermi level tied to the conduction band's edge, in Å³", "methods_and_checks": ["Plane-wave PAW DFT, from supercells' stresses, with each method on its own lattice. Against measurements, and as a share of their mean size, HSE06 missed the volumes of 12 dopants in Si, Ge, GaAs and diamond by 20% on average, the pressure shifts of 16 levels in Si, Ge, GaAs and InP by 19%, and the traceless dipoles of 6 defects in Si and diamond by 26%, with every clear sign right. Most of those levels' shifts are largely the band's own. No other host was checked, and so no oxide or nitride."], "members": [{"member": "Ga on a site of Al", "note": "In the search this pair lay above its separated parts at every Fermi level, so it isn't bound, and would last only while they can't move.", "HSE06": 11.1, "DD-r²SCAN": 10.7, "r²SCAN": 10.7}, {"member": "Mg on a site of Al", "HSE06": 14.2, "DD-r²SCAN": 14.0, "HSEsol": 13.7}], "agreement": {"margin": 0.7, "all methods": {"on_each_member's_sign": {"agree": 2, "disagree": 0}, "on_each_pair's_order": {"agree": 1, "disagree": 0}}, "DD-r²SCAN against HSE06": {"on_each_member's_sign": {"agree": 2, "disagree": 0}, "on_each_pair's_order": {"agree": 1, "disagree": 0}, "mean_difference": -0.3, "mean_absolute_difference_as_percent_of_the_mean_size": 2.4, "mean_absolute_difference_in_changes_between_members_as_percent_of_their_mean_size": 6.5}}}]}